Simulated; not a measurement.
{"reaction": "Ru(tmm)(CO)2 + GeH4 → RuH(GeH3)(tmm)(CO)2", "what": "Oxidative addition in the gas: the metal inserts into the Ge–H bond of GeH4.", "abbreviations": {"tmm": "trimethylenemethane, C4H6"}, "about": "One reaction of two uncharged molecules in the gas. The first is a precursor for atomic layer or chemical vapour deposition, a fragment of one or the product of its earlier exchanges, and the other a co-reactant, etchant, by-product or radical that it may meet. Such reactions run where doses overlap, and are only analogues of those on a surface. The reaction was listed by rule, so the same pair may react faster in another way, and its molecules may never have been made. Each is taken as a monomer, though some, such as BH3 and many of Al's, dimerise. Formulas show which atoms are joined, and no multiple bonds.", "method": {"program": "PySCF 2.15.1, in Gaussian basis sets with density fitting. Elements beyond Kr have scalar-relativistic core potentials, and lighter ones no relativity.", "search": "The learned potential OrbMol-v2 searched each molecule's shapes, conformers and spins. It sought the path from random guesses with the bonds half made, and by drawing the free molecules together, and followed each saddle down on both sides. Isomers of one complex are taken to interconvert freely.", "structures": "The lowest few forms of each molecule and the lowest path's saddles were relaxed in ωB97X-D3(BJ), in def2-TZVP with def2-SVP on C and H. So were that path's intermediates, and the reactants' complex and the deepest one where the potential binds them by over 34 kJ/mol, in one whole spin. That functional also gave the harmonic vibrations (by finite differences), the dipoles, the Mayer bond orders and the Hirshfeld charges, whose free atoms are spherical, spin-restricted Hartree–Fock ones.", "energies": "Single points on those structures in def2-TZVPD, with no counterpoise correction. ωB97M-V is the main method, and each molecule has the spin that is lowest in it. Open shells are unrestricted, and so is a singlet saddle, pair's complex or molecule with a partly filled d shell, where ωB97X-D3(BJ) finds that lower. Those states were tested for stability only in that functional, from which the others start. The d⁰ molecules of Cr, Ru and Os were tested too, unless a doubt says otherwise, but are taken as open shells only where all four functionals prefer that by 8 kJ/mol or more, since exact exchange favours it. Other singlet molecules are restricted and untested. r²SCAN has no exact exchange, and usually puts barriers too low. Spin–orbit coupling is left out, but for the levels of free O, OH and halogen atoms, which are from separate first-order PBE0 runs in our DFT code.", "thermal_terms": "Ideal gases at 1 bar, of rigid rotors with unscaled harmonic vibrations, each in one conformer. The entropy of modes under about 100 cm⁻¹ is damped by Grimme's formula. All the methods share these terms.", "rates": "Transition-state theory from the free reactants over each saddle, with Eckart's tunnelling. That is in series with their meeting, as hard spheres 5 Å across, and with the products' parting, by detailed balance with such a meeting (or for a single product, with its falling apart at kT/h). They're forward rates, in the limit of high pressure, with any complex in a steady state. An error of 10 kJ/mol changes one eightfold at 300 °C. The shared entropies' error can be tenfold too, and isn't in the spread."}, "known_errors": ["Against measurements on small molecules, ωB97M-V missed three of our five marks. Its reaction enthalpies are off by 7 kJ/mol on average (8%) in 27 cases with no transition metal, which passed, and by 20 (24%) in 14 with one, which missed. Its 16 rates of abstraction are off threefold on average, which passed. Its 12 other rates are off twentyfold, and their changes between like cases by 106%, which missed. The worst are its only two of transition metals: Ti(NMe2)4 with NH3 is ten million times too slow, for no known reason, and Fe(CO)4 with H2, which changes spin, 20,000 times too fast. Its 20 activation energies are off by 7 kJ/mol (42%), which missed. In that order CCSD(T), which lacks that Ti case, is off by 6%, 16%, elevenfold, eightfold and 21%. Four more cases have no calculated rate. Nearly all the rates are of silanes and germanes, and none is of Mo, W, Ru, Rh or Ir, nor of an exchange between centres, a silylation, an addition to an oxo or a transfer of O.", "In 47 random cases with a rate, most of them small, a separate search from other random starts gave one over ten times higher in 1 (2%), by 300,000 times, and over ten times lower in 2.", "DFT refines only the potential's lowest saddle for a stage, unless that fails. "], "molecules": {"Ru(tmm)(CO)2": {"spin": "singlet", "charges_e": ["Ru +0.34"], "dipole_D": 1.52, "symmetry_number": 1}, "GeH4": {"spin": "singlet", "reacting_bonds": ["Ge–H 1.53 Å, order 0.96"], "charges_e": ["Ge +0.24"], "dipole_D": 0.0, "symmetry_number": 12}, "RuH(GeH3)(tmm)(CO)2": {"spin": "singlet", "reacting_bonds": ["Ru–Ge 2.54 Å, order 0.58", "Ru–H 1.65 Å, order 0.52"], "charges_e": ["Ru +0.27"], "dipole_D": 1.38, "symmetry_number": 1}}, "the_parted_bond_in_the_product": "Ge–H 1.80 Å, order 0.39", "reaction_enthalpy_at_298_K_kJ_mol": {"ωB97M-V": -108.6, "PW6B95-D3(BJ)": -98.3, "PBE0-D3(BJ)": -111.4, "r²SCAN-D4": -106.6, "range": "13.1 kJ/mol, 12% of their mean size", "signs": "agree"}, "of_which_zero_point_kJ_mol": 8.3, "reaction_entropy_at_298_K_J_mol_K": -144.6, "ωB97M-V_reaction_free_energy_at_1_bar_kJ_mol": {"100 °C": -54.2, "200 °C": -39.2, "300 °C": -24.3, "400 °C": -9.5}, "paths": [{"whole_spin": "singlet", "tries": 72, "path": "The lowest found. A lower one may exist.", "stages": [{"no_barrier": "On the potential the free reactants can fall together into the product with no barrier. ωB97X-D3(BJ) single points at 23 places on that approach, from +3 to -133 kJ/mol over those molecules in their lowest spins, show none over 4 kJ/mol, though one between two of them wouldn't show, and that functional and basis tend to bind more than ωB97M-V does."}]}], "rates": {"no_saddle": "The methods enter only by the reaction's free energy, so their agreement says nothing of the rate's error.", "°C": [100, 200, 300, 400], "log10_rate_constant_cm3_per_molecule_and_s": {"hard spheres": [-9.5, -9.5, -9.4, -9.4]}, "ωB97M-V_log10_chance_per_collision": [0.0, 0.0, 0.0, 0.0], "ωB97M-V_limited_at_300_°C_by": "the reactants' meeting, so this is only a ceiling, and the need to line up can make the real rate far lower"}, "doubts": ["A single product has to lose its energy in collisions, so at a reactor's low pressure the rate can be far lower, or the product may fall apart in another way.", "Some of these results are doubtful; see the notes after them."], "notes_on_the_results": {"doubts": ["In ωB97X-D3(BJ) RuH(GeH3)(tmm)(CO)2 has a singlet form at least 53 kJ/mol lower, in which a new C–H bond has formed, so it may not last.", "In the product the parted bond is only 0.27 Å longer than it was, so some of it remains, as a bridge or as in a σ complex."]}, "run_times": ["search over shapes, conformers and spins, with the learned potential OrbMol-v2, 3 runs (5 to 20 atoms): 10 to 157 s each on 4 vCPUs (AMD EPYC, Intel Xeon).", "ωB97X-D3(BJ) relaxations and vibrations, and single points in four functionals, in PySCF, 2 runs (15 to 20 atoms): 1,134 to 6,636 s each on 8 vCPUs (AMD EPYC).", "ωB97X-D3(BJ) relaxations and vibrations, and single points in four functionals, in PySCF (5 atoms): 24 s on 4 vCPUs (AMD EPYC).", "search for a reaction's path, with the learned potential OrbMol-v2 (20 atoms): 601 s on 16 vCPUs (AMD EPYC).", "ωB97X-D3(BJ) single points along a path, in PySCF (20 atoms): 1,370 s on 8 vCPUs (AMD EPYC)."]}